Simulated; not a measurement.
{"series": "incorporation of an adatom, as the strain changes (dopant: Al; crystal: Si; face: (001)-2×1; cover: none)", "what_changes": "the strain", "about": "These values are gathered from the members' own records, and the series may have further members that aren't given here. A pair of members is compared in the methods that have both. The methods disagree on it if two put it in opposite orders, each by more than any stated margin, and it's otherwise too close to tell if one is within that margin. Signs are counted likewise. A percentage is null where the mean size is within the margin. Agreement between methods doesn't show that they're right.", "quantities": [{"quantity": "the incorporation energy, in eV", "methods_and_checks": ["Plane-wave PAW DFT on slabs in the DFT code, with no zero-point terms. A learned potential proposed the structures, r²SCAN+rVV10 converged them, and any other method is a single point on those. This sort of energy hasn't been checked against measurements. RPBE has no dispersion term, so can put a state that dispersion binds, as it does a large adsorbed molecule, far too high. The methods' agreement is therefore also counted without it."], "members": [{"member": "strained by −3.0% in its plane", "note": "Its own record lists a doubt.", "r²SCAN+rVV10": -0.07, "HSE06-D3(BJ)": 0.0, "rev-vdW-DF2": 0.08, "RPBE": 0.04}, {"member": "strained by −1.5% in its plane", "r²SCAN+rVV10": 0.03, "HSE06-D3(BJ)": 0.04, "rev-vdW-DF2": 0.1, "RPBE": 0.08}, {"member": "none", "r²SCAN+rVV10": -0.1, "HSE06-D3(BJ)": -0.12, "rev-vdW-DF2": 0.01, "RPBE": 0.01}, {"member": "strained by +1.5% in its plane", "note": "Its own record lists a doubt.", "r²SCAN+rVV10": -0.16, "HSE06-D3(BJ)": -0.08}, {"member": "strained by +3.0% in its plane", "note": "Its own record lists a doubt. In one of its states a bare dimer is flat, and the methods disagree on what that costs.", "r²SCAN+rVV10": -0.29, "HSE06-D3(BJ)": -0.34, "rev-vdW-DF2": 0.0, "RPBE": -0.03}]}]}